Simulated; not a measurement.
{"material": "P6₃mc CdSe(10-10) on R-3m SrNiF₆(10-10)", "family": "junctions of semiconductors and insulators", "design": {"substrate": "SrNiF6", "film": "CdSe", "fit": 1}, "method": "One abrupt interface between two stoichiometric slabs in vacuum, at 0 K, with the film strained to the substrate. Indices are on the axes of each space group's standard setting. Each crystal was relaxed beforehand in r²SCAN+rVV10 in VASP. The learned potential PET-MAD ranked its faces and endings, and with D3 chose the arrangement, and but for magnetic metals and some other magnets set the film's thinning and inner displacements and each slab's far face, which DFT holds as they are. r²SCAN+rVV10 in our DFT code (PAW, 480 eV, dipole correction) relaxed up to 6 Å on each side of the interface, and the same atoms of each slab alone, for up to three pairs of endings. The values are those of the pair with the highest work of separation less the cost of its two cuts, which is the potential's less what the bare slabs gain in DFT. Band edges are those of the unstrained bulk crystals in HSE06, plus any spin–orbit shift from r²SCAN in VASP, lined up by the atoms' potentials in each slab's middle, and followed to the interface along any field there.", "check_against_measurements": {"summary": "The valence offsets were compared with published measurements on 103 pairs, whatever face was measured, and the conduction offsets on 40, many of them derived from measured gaps. They were 0.91 and 0.93 eV off (root mean square). Half of the valence offsets were within 0.38 eV, but 19 missed by over 1 eV, and the worst by 3.9 eV. Sorted afterwards, those with a face that is said to be made neutral by a partly filled plane, or with a warning of a field, did no better than predicting no change, and those with a gap of over 6 eV were about 1.2 eV off. The work and the dipole are unchecked. About a fifth of the library was added after this comparison: most of its magnets, ordered alloys and semimetals, every crystal of over 24 atoms, and those with Pr, Nd or a noble gas.", "properties": {"valence offset": {"bar": "missed, with a mean error in a change of 0.92 eV, against a bar of 0.35 and 1.76 for predicting no change", "least_change_taken_as_resolved": "0.95 eV"}, "conduction offset": {"bar": "missed, with a mean error in a change of 0.70 eV, against a bar of 0.35 and 1.42 for predicting no change", "least_change_taken_as_resolved": "0.95 eV"}}}, "warnings": ["Nothing tests how far the two crystals would react in time, or whether this interface could be grown. Other faces, endings or oxygen contents can give very different values."], "caution": "Some of these results are doubtful; see the notes after them.", "substrate": {"formula": "SrNiF6", "space_group": "R-3m", "lattice_lengths_A": [7.042, 7.042, 6.602], "face": "(10-10)", "cells_in_the_ending": 1, "outer_planes_before_relaxing": "F, F₂ at 0.7 Å, SrNi at 1.4 Å, F₃ at 2.1 Å (the cut goes through a plane of F₃, and leaves it partly filled, with F)", "on_the_relaxed_bare_face": "each element's outermost atom lies at a depth of 0.0 Å for F, 1.4 Å for Ni and 1.6 Å for Sr", "hse06_gap_eV": 3.84, "r2scan_rvv10_gap_without_spin_orbit_coupling_eV": 2.03, "spin_orbit_coupling_included": true, "bare_ionisation_energy_eV": 10.9, "bare_electron_affinity_eV": 7.07}, "film": {"formula": "CdSe", "space_group": "P6_3mc", "lattice_lengths_A": [4.328, 4.328, 7.049], "face": "(10-10)", "cells_in_the_ending": 1, "outer_planes_before_relaxing": "CdSe, CdSe at 1.2 Å", "on_the_relaxed_bare_face": "each element's outermost atom lies at a depth of 0.0 Å for Se and 0.8 Å for Cd", "note": "The lattice lengths are the unstrained crystal's, and the bare levels the strained film's.", "hse06_gap_eV": 1.46, "r2scan_rvv10_gap_without_spin_orbit_coupling_eV": 1.08, "spin_orbit_coupling_included": true, "bare_ionisation_energy_eV": 6.21, "bare_electron_affinity_eV": 4.76}, "fit": "3 cells of CdSe(10-10) on 2 of SrNiF₆(10-10), with [0001] along [1-210], in 93.0 Å² and 216 atoms; the film is strained by +1.7% and −0.1% in the plane and −0.8% along its normal", "values": {"valence_offset_eV": 3.19, "conduction_offset_eV": 0.81, "work_of_separation_J_per_m2": 0.48, "shortest_distance_across_A": 2.34, "interface_dipole_eV": -1.5, "alignment": "staggered (type II), with the lower conduction edge in SrNiF₆ and the higher valence edge in CdSe"}, "standard_errors": {}, "definitions": {"valence_offset_eV": "The film's valence edge less the substrate's.", "conduction_offset_eV": "The film's conduction edge less the substrate's.", "work_of_separation_J_per_m2": "The energy to part the interface into two relaxed slabs, with the film still strained.", "shortest_distance_across_A": "The shortest distance between an atom of the substrate and one of the film.", "interface_dipole_eV": "How far joining raises the film's levels against the substrate's, from where a common vacuum level puts them."}, "search": ["the learned potential PET-MAD, with D3's dispersion, relaxed 32 placings, and has a work of separation of 0.75 J/m² for this one", "SrNiF₆ ends, before relaxing and in one cell of its face, in F, F₂ at 0.7 Å, SrNi at 1.4 Å, F₃ at 2.1 Å (the cut goes through a plane of F₃, and leaves it partly filled, with F)", "CdSe ends, before relaxing and in one cell of its face, in CdSe, CdSe at 1.2 Å"], "other_endings": [], "bonding": "shortest distance across 2.34 Å (Cd–F, the film's atom first); contacts within 1.17 times their covalent radii and 0.7 Å of both atoms' shortest: Cd–F 3.2 per nm² at 2.34–2.35 Å", "structure": {"cell_A": [[0.0, 7.042, 0.0], [-13.203, 0.0, 0.0], [0.0, 0.0, 53.76]], "symbols": "F F F Sr Ni F F F F F F Sr Ni F F F F F F Sr Ni F F F F F F Sr Ni F F F F F F Sr Ni F F F F F F Sr Ni F F F F F F Sr Ni F F F F F F Sr Ni F F F F F F Sr Ni F F F F F F Sr Ni F F F F F F Sr Ni F F F F F F Sr Ni F F F F F F Sr Ni F F F F F F Sr Ni F F F F F F Sr Ni F F F F F F Sr Ni F F F F F F Sr Ni F F F F F F Sr Ni F F F Cd Se Cd Se Cd Se Cd Se Cd Se Cd Se Cd Se Cd Se Cd Se Cd Se Cd Se Cd Se Cd Se Cd Se Cd Se Cd Se Cd Se Cd Se Cd Se Cd Se Cd Se Cd Se Cd Se Cd Se Cd Se Cd Se Cd Se Cd Se Cd Se Cd Se Cd Se Cd Se Cd Se Cd Se Cd Se Cd Se", "substrate_atoms": 144, "positions_from_the_learned_potential_A": [[-2.29, 7.03, 6.59], [-0.08, 1.2, 7.24], [-0.07, 5.85, 7.25], [-4.48, 0.0, 8.19], [-1.15, 0.0, 7.94], [-6.67, 3.51, 8.67], [-2.21, 5.77, 8.67], [-2.21, 1.27, 8.66], [-4.48, 4.73, 9.21], [-4.48, 2.31, 9.21], [-0.09, 0.01, 9.4], [-2.17, 3.52, 10.1], [-5.52, 3.52, 10.0], [-4.39, 7.04, 10.72], [-6.53, 2.3, 10.78], [-6.53, 4.75, 10.78], [-2.25, 1.22, 11.4], [-2.24, 5.82, 11.4], [-4.38, 3.53, 11.38], [-6.62, 7.04, 12.11], [-3.3, 7.04, 12.13], [-2.17, 3.52, 12.74], [-4.37, 5.81, 12.83], [-4.37, 1.23, 12.83], [-0.03, 4.75, 13.45], [-0.03, 2.29, 13.45], [-2.23, 7.04, 13.54], [-4.4, 3.52, 14.16], [-1.1, 3.52, 14.16], [-6.57, 7.04, 14.77], [-2.17, 2.29, 14.87], [-2.17, 4.75, 14.87], [-4.43, 1.23, 15.48], [-4.43, 5.81, 15.48], [-0.03, 3.52, 15.58], [-2.2, 7.04, 16.19], [-5.5, 7.04, 16.19], [-4.37, 3.52, 16.81], [-6.57, 5.81, 16.9], [-6.57, 1.23, 16.9], [-2.23, 4.75, 17.52], [-2.23, 2.29, 17.52], [-4.43, 7.04, 17.61], [-6.6, 3.52, 18.22], [-3.3, 3.52, 18.22], [-2.17, 7.04, 18.84], [-4.37, 2.29, 18.93], [-4.37, 4.75, 18.93], [-0.03, 1.23, 19.55], [-0.03, 5.81, 19.55], [-2.22, 3.52, 19.65], [-4.4, 7.04, 20.16], [-1.09, 7.04, 20.25], [-6.63, 3.5, 21.04], [-2.15, 5.82, 21.02], [-2.14, 1.22, 21.02], [-4.48, 4.72, 21.6], [-4.5, 2.24, 21.66], [-13.17, 7.04, 21.66], [-2.28, 3.52, 22.16], [-5.49, 3.51, 22.42], [-4.33, 6.93, 23.0], [-6.56, 2.32, 23.24], [-6.52, 4.74, 23.21], [-2.29, 1.26, 23.8], [-2.21, 5.77, 23.84], [-4.31, 3.52, 23.74], [-6.58, 0.01, 24.04], [-3.34, 7.01, 24.47], [-4.37, 5.76, 25.28], [-4.51, 1.12, 25.17], [-2.29, 7.04, 25.95], [-8.89, 7.03, 6.59], [-6.68, 1.2, 7.24], [-6.67, 5.85, 7.25], [-11.08, 0.0, 8.19], [-7.75, 0.0, 7.94], [-0.06, 3.51, 8.67], [-8.81, 5.77, 8.67], [-8.81, 1.27, 8.66], [-11.08, 4.73, 9.21], [-11.08, 2.31, 9.21], [-6.69, 0.01, 9.4], [-8.77, 3.52, 10.1], [-12.12, 3.52, 10.0], [-10.99, 7.04, 10.72], [-13.13, 2.3, 10.78], [-13.14, 4.75, 10.78], [-8.85, 1.22, 11.4], [-8.84, 5.82, 11.4], [-10.98, 3.53, 11.38], [-0.01, 7.04, 12.11], [-9.91, 7.04, 12.13], [-8.78, 3.52, 12.74], [-10.98, 5.81, 12.83], [-10.98, 1.23, 12.83], [-6.63, 4.75, 13.45], [-6.63, 2.29, 13.45], [-8.83, 7.04, 13.54], [-11.0, 3.52, 14.16], [-7.7, 3.52, 14.16], [-13.18, 7.04, 14.77], [-8.78, 2.29, 14.87], [-8.78, 4.75, 14.87], [-11.03, 1.23, 15.48], [-11.03, 5.81, 15.48], [-6.63, 3.52, 15.58], [-8.8, 7.04, 16.19], [-12.1, 7.04, 16.19], [-10.98, 3.52, 16.81], [-13.18, 5.81, 16.9], [-13.18, 1.23, 16.9], [-8.83, 4.75, 17.52], [-8.83, 2.29, 17.52], [-11.03, 7.04, 17.61], [0.0, 3.52, 18.22], [-9.9, 3.52, 18.22], [-8.78, 7.04, 18.84], [-10.98, 2.29, 18.93], [-10.98, 4.75, 18.93], [-6.63, 1.23, 19.55], [-6.63, 5.81, 19.55], [-8.84, 3.52, 19.65], [-10.99, 7.04, 20.14], [-7.7, 7.04, 20.25], [-0.02, 3.57, 21.11], [-8.76, 5.82, 21.01], [-8.76, 1.21, 21.03], [-11.07, 4.78, 21.72], [-11.1, 2.29, 21.67], [-6.59, 7.04, 21.65], [-8.85, 3.52, 22.19], [-12.08, 3.53, 22.48], [-10.96, 0.07, 23.34], [-13.15, 2.33, 23.28], [-13.08, 4.76, 23.33], [-8.77, 1.18, 23.93], [-8.86, 5.68, 23.82], [-10.9, 3.47, 23.8], [-0.06, 0.04, 24.03], [-9.8, 6.96, 24.68], [-10.96, 5.78, 25.48], [-10.68, 1.15, 25.64], [-8.47, 6.81, 25.96], [-12.09, 1.58, 46.36], [-12.09, 6.23, 47.17], [-9.89, 5.6, 45.86], [-9.89, 2.88, 45.77], [-1.09, 2.04, 43.24], [-1.09, 6.43, 43.31], [-12.09, 5.6, 42.08], [-12.09, 2.94, 42.08], [-12.09, 2.08, 39.57], [-12.09, 6.46, 39.57], [-9.89, 5.6, 38.36], [-9.89, 2.94, 38.37], [-1.09, 2.08, 35.86], [-1.09, 6.46, 35.86], [-12.09, 5.6, 34.65], [-12.09, 2.94, 34.65], [-12.09, 2.08, 32.14], [-12.09, 6.46, 32.14], [-9.89, 5.4, 31.11], [-9.89, 2.82, 30.83], [-1.13, 2.09, 28.44], [-0.97, 6.44, 28.46], [-11.86, 5.35, 27.57], [-12.23, 2.88, 27.1], [-3.28, 1.58, 46.36], [-3.29, 6.23, 47.17], [-1.09, 5.6, 45.86], [-1.08, 2.88, 45.77], [-5.49, 2.04, 43.24], [-5.49, 6.43, 43.31], [-3.29, 5.6, 42.08], [-3.29, 2.94, 42.08], [-3.29, 2.08, 39.57], [-3.29, 6.46, 39.57], [-1.09, 5.6, 38.36], [-1.09, 2.94, 38.37], [-5.49, 2.08, 35.86], [-5.49, 6.46, 35.86], [-3.29, 5.6, 34.65], [-3.29, 2.94, 34.65], [-3.29, 2.08, 32.14], [-3.29, 6.46, 32.14], [-1.08, 5.59, 30.92], [-1.09, 2.94, 30.99], [-5.54, 2.22, 28.33], [-5.54, 6.54, 28.44], [-3.31, 5.52, 27.37], [-3.27, 2.96, 27.27], [-7.68, 1.58, 46.36], [-7.69, 6.23, 47.17], [-5.49, 5.6, 45.86], [-5.49, 2.88, 45.77], [-9.89, 2.04, 43.24], [-9.89, 6.43, 43.31], [-7.69, 5.6, 42.08], [-7.69, 2.94, 42.08], [-7.69, 2.08, 39.57], [-7.69, 6.46, 39.57], [-5.49, 5.6, 38.36], [-5.49, 2.94, 38.37], [-9.89, 2.08, 35.86], [-9.89, 6.46, 35.86], [-7.69, 5.6, 34.65], [-7.69, 2.94, 34.65], [-7.69, 2.08, 32.14], [-7.69, 6.46, 32.14], [-5.49, 5.6, 30.89], [-5.49, 2.95, 30.95], [-9.91, 2.05, 27.96], [-9.89, 6.52, 28.75], [-7.81, 5.38, 27.65], [-7.66, 2.93, 26.99]], "relaxed_positions_A": [[-2.29, 7.03, 6.59], [-0.08, 1.2, 7.24], [-0.07, 5.85, 7.25], [-4.48, 0.0, 8.19], [-1.15, 0.0, 7.94], [-6.67, 3.51, 8.67], [-2.21, 5.77, 8.67], [-2.21, 1.27, 8.66], [-4.48, 4.73, 9.21], [-4.48, 2.31, 9.21], [-0.09, 0.01, 9.4], [-2.17, 3.52, 10.1], [-5.52, 3.52, 10.0], [-4.39, 7.04, 10.72], [-6.53, 2.3, 10.78], [-6.53, 4.75, 10.78], [-2.25, 1.22, 11.4], [-2.24, 5.82, 11.4], [-4.38, 3.53, 11.38], [-6.62, 7.04, 12.11], [-3.3, 7.04, 12.13], [-2.17, 3.52, 12.74], [-4.37, 5.81, 12.83], [-4.37, 1.23, 12.83], [-0.03, 4.75, 13.45], [-0.03, 2.29, 13.45], [-2.23, 7.04, 13.54], [-4.4, 3.52, 14.16], [-1.1, 3.52, 14.16], [-6.57, 7.04, 14.77], [-2.17, 2.29, 14.87], [-2.17, 4.75, 14.87], [-4.43, 1.23, 15.48], [-4.43, 5.81, 15.48], [-0.03, 3.52, 15.58], [-2.2, 7.04, 16.19], [-5.5, 7.04, 16.19], [-4.37, 3.52, 16.81], [-6.57, 5.81, 16.9], [-6.57, 1.23, 16.9], [-2.23, 4.75, 17.52], [-2.23, 2.29, 17.52], [-4.43, 7.04, 17.61], [-6.6, 3.52, 18.22], [-3.3, 3.52, 18.22], [-2.17, 7.04, 18.84], [-4.37, 2.29, 18.93], [-4.37, 4.75, 18.93], [-0.03, 1.23, 19.55], [-0.03, 5.81, 19.55], [-2.23, 3.52, 19.64], [-4.39, 7.03, 20.23], [-1.09, 7.04, 20.26], [-6.62, 3.51, 21.0], [-2.16, 5.82, 21.0], [-2.15, 1.22, 21.0], [-4.44, 4.7, 21.59], [-4.47, 2.25, 21.62], [-13.17, 7.04, 21.67], [-2.24, 3.51, 22.22], [-5.48, 3.5, 22.38], [-4.35, 6.96, 22.95], [-6.55, 2.31, 23.18], [-6.51, 4.73, 23.17], [-2.25, 1.26, 23.76], [-2.19, 5.77, 23.78], [-4.32, 3.5, 23.72], [-6.58, -0.01, 24.07], [-3.33, 7.02, 24.42], [-4.36, 5.77, 25.21], [-4.49, 1.13, 25.12], [-2.27, 7.02, 25.9], [-8.89, 7.03, 6.59], [-6.68, 1.2, 7.24], [-6.67, 5.85, 7.25], [-11.08, 0.0, 8.19], [-7.75, 0.0, 7.94], [-0.06, 3.51, 8.67], [-8.81, 5.77, 8.67], [-8.81, 1.27, 8.66], [-11.08, 4.73, 9.21], [-11.08, 2.31, 9.21], [-6.69, 0.01, 9.4], [-8.77, 3.52, 10.1], [-12.12, 3.52, 10.0], [-10.99, 7.04, 10.72], [-13.13, 2.3, 10.78], [-13.14, 4.75, 10.78], [-8.85, 1.22, 11.4], [-8.84, 5.82, 11.4], [-10.98, 3.53, 11.38], [-0.01, 7.04, 12.11], [-9.91, 7.04, 12.13], [-8.78, 3.52, 12.74], [-10.98, 5.81, 12.83], [-10.98, 1.23, 12.83], [-6.63, 4.75, 13.45], [-6.63, 2.29, 13.45], [-8.83, 7.04, 13.54], [-11.0, 3.52, 14.16], [-7.7, 3.52, 14.16], [-13.18, 7.04, 14.77], [-8.78, 2.29, 14.87], [-8.78, 4.75, 14.87], [-11.03, 1.23, 15.48], [-11.03, 5.81, 15.48], [-6.63, 3.52, 15.58], [-8.8, 7.04, 16.19], [-12.1, 7.04, 16.19], [-10.98, 3.52, 16.81], [-13.18, 5.81, 16.9], [-13.18, 1.23, 16.9], [-8.83, 4.75, 17.52], [-8.83, 2.29, 17.52], [-11.03, 7.04, 17.61], [0.0, 3.52, 18.22], [-9.9, 3.52, 18.22], [-8.78, 7.04, 18.84], [-10.98, 2.29, 18.93], [-10.98, 4.75, 18.93], [-6.63, 1.23, 19.55], [-6.63, 5.81, 19.55], [-8.83, 3.52, 19.64], [-10.99, 7.04, 20.22], [-7.7, 7.04, 20.25], [-0.01, 3.56, 21.05], [-8.77, 5.82, 20.99], [-8.77, 1.22, 21.0], [-11.04, 4.76, 21.67], [-11.07, 2.29, 21.64], [-6.59, 7.04, 21.65], [-8.83, 3.52, 22.26], [-12.08, 3.53, 22.43], [-10.96, 0.03, 23.23], [-13.16, 2.32, 23.21], [-13.11, 4.75, 23.25], [-8.78, 1.17, 23.85], [-8.82, 5.66, 23.75], [-10.93, 3.47, 23.76], [-0.01, 0.04, 24.09], [-9.82, 6.95, 24.6], [-10.97, 5.76, 25.38], [-10.78, 1.14, 25.5], [-8.51, 6.83, 25.89], [-12.1, 1.59, 46.29], [-12.1, 6.24, 47.1], [-9.9, 5.61, 45.79], [-9.9, 2.88, 45.7], [-1.1, 2.05, 43.17], [-1.1, 6.43, 43.24], [-12.1, 5.6, 42.01], [-12.1, 2.94, 42.01], [-12.1, 2.08, 39.5], [-12.1, 6.46, 39.5], [-9.9, 5.6, 38.29], [-9.9, 2.94, 38.29], [-1.1, 2.08, 35.79], [-1.1, 6.46, 35.79], [-12.1, 5.6, 34.58], [-12.1, 2.94, 34.58], [-12.1, 2.08, 32.07], [-12.1, 6.46, 32.07], [-9.9, 5.42, 31.07], [-9.9, 2.83, 30.77], [-1.11, 2.06, 28.36], [-0.96, 6.42, 28.39], [-11.85, 5.34, 27.5], [-12.2, 2.85, 26.99], [-3.3, 1.59, 46.29], [-3.3, 6.24, 47.1], [-1.1, 5.61, 45.79], [-1.1, 2.88, 45.7], [-5.5, 2.05, 43.17], [-5.5, 6.43, 43.24], [-3.3, 5.6, 42.01], [-3.3, 2.94, 42.01], [-3.3, 2.08, 39.5], [-3.3, 6.46, 39.5], [-1.1, 5.6, 38.29], [-1.1, 2.94, 38.29], [-5.5, 2.08, 35.79], [-5.5, 6.46, 35.79], [-3.3, 5.6, 34.58], [-3.3, 2.94, 34.58], [-3.3, 2.08, 32.07], [-3.3, 6.46, 32.07], [-1.09, 5.58, 30.89], [-1.1, 2.93, 30.89], [-5.58, 2.22, 28.25], [-5.56, 6.56, 28.38], [-3.33, 5.53, 27.36], [-3.28, 2.96, 27.21], [-7.7, 1.59, 46.29], [-7.7, 6.24, 47.1], [-5.5, 5.61, 45.79], [-5.5, 2.88, 45.7], [-9.9, 2.05, 43.17], [-9.9, 6.43, 43.24], [-7.7, 5.6, 42.01], [-7.7, 2.94, 42.01], [-7.7, 2.08, 39.5], [-7.7, 6.46, 39.5], [-5.5, 5.6, 38.29], [-5.5, 2.94, 38.29], [-9.9, 2.08, 35.79], [-9.9, 6.46, 35.79], [-7.7, 5.6, 34.58], [-7.7, 2.94, 34.58], [-7.7, 2.08, 32.07], [-7.7, 6.46, 32.07], [-5.5, 5.61, 30.85], [-5.5, 2.95, 30.86], [-9.89, 2.1, 28.02], [-9.9, 6.54, 28.69], [-7.83, 5.39, 27.61], [-7.69, 2.94, 26.89]], "largest_force_eV_per_A": 0.034}, "notes_on_the_results": {"warnings": ["SrNiF₆'s bare levels, and so the dipole, are those of its partly filled plane, and may be far from a real surface's. So may the line-up, where the crystals hardly bond."]}, "run_times": ["structure search with the learned potential PET-MAD and D3 (216 atoms): 567 s on 16 vCPUs (Intel Xeon).", "r²SCAN+rVV10 potentials and edges of a bulk crystal in our DFT code, 2 runs (4 to 8 atoms): 6 to 7 s each on 16 vCPUs (AMD EPYC).", "HSE06 band edges of a bulk crystal in our DFT code, 2 runs (4 to 8 atoms): 7 to 26 s each on 16 vCPUs (AMD EPYC, Intel Xeon).", "r²SCAN+rVV10 relaxation of a slab in our DFT code, 3 runs (72 to 216 atoms): 67 to 1,557 s each on 16 vCPUs (AMD EPYC, Intel Xeon).", "r²SCAN+rVV10 single point of a slab in our DFT code, 3 runs (72 to 216 atoms): 102 to 553 s each on 16 vCPUs (AMD EPYC, Intel Xeon)."]}